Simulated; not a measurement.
{"formula": "RaHfF6", "space_group": "R-3m", "property": "effective masses", "method": {"name": "r²SCAN without spin–orbit coupling or phonons, as the bare bands' conductivity masses, averaged over each edge's carriers at 300 K", "program": "The DFT code and BoltzTraP2 26.3.1"}, "notes": ["A carrier's mass is the harmonic mean over directions.", "The distance to the next band is the least at one k-point, among the states within 0.1 eV of the edge.", "The remaining notes are on the crystal's structure and ground state.", "Nearly all the compounds of Ra from which the hull is built are copies of like elements' compounds, so a missing competing phase is likelier than usual.", "The gap of a halide in r²SCAN is typically 25 to 35% too narrow, by our tests."], "caution": "Some of these results are doubtful; see the notes after them.", "values": {"electron_mass_mₑ": 0.74, "electron_masses_by_direction_mₑ": {"in the ab plane": 0.82, "along c": 0.62}, "electron_density_of_states_mass_mₑ": 0.71, "effective_density_of_conduction_states_at_300_K_per_cm3": 1.5e+19, "conduction_bottom_at": "Γ", "distance_to_the_next_conduction_band_eV": 0.48, "hole_mass_mₑ": 3.6, "hole_masses_by_direction_mₑ": {"in the ab plane": 2.6, "along c": 14}, "hole_density_of_states_mass_mₑ": 4.5, "effective_density_of_valence_states_at_300_K_per_cm3": 2.4e+20, "valence_top_at": "Γ", "distance_to_the_next_valence_band_eV": 0.25}, "structure": {"cell": {"a": 7.674, "c": 7.644}, "sites": [["Ra", "3a", 0, 0, 0], ["Hf", "3b", 0, 0, 0.5], ["F", "18h", 0.1187, 0.8813, 0.6611]], "relaxed_in": "r²SCAN", "starting_structure": "a guess, made by putting other elements into another crystal's structure, with its cell estimated from like compounds, by learned potentials and a fit to DFT's volumes"}, "ground_state": {"method": "r²SCAN", "program": "dft", "energy_above_hull_meV_per_atom": 0, "magnetic_order": "none"}, "notes_on_the_results": {"on_the_method": {"known_error": "We have no test on bands as narrow as its holes', whose masses depend strongly on the functional, and whose real carriers often hop as small polarons, while in our tests the electrons' masses of 12 semiconductors were 8% off HSE06's."}}, "run_times": {"this_property": ["r²SCAN single point with band energies, 2 runs (8 atoms, 108 k-points): 13 s (bands at 41 k-points) and 20 s (bands at 60 k-points) on 4 vCPUs (Intel Xeon).", "r²SCAN single point with band energies, 3 runs (8 atoms, 108 k-points): from 7 s to 15 s (both of those: bands at 320 k-points) on 16 vCPUs (Intel Xeon), summing to 30 s.", "BoltzTraP2, band interpolation and Boltzmann transport (8 atoms, 4 bands, 298 irreducible k-points): 8 s on 4 vCPUs (AMD EPYC).", "Together these used 11 vCPU-minutes."]}}